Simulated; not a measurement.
{"material": "I4₁/a ZrGeO₄(001) on R-3m AgInO₂(01-12)", "family": "junctions of semiconductors and insulators", "design": {"substrate": "AgInO2", "film": "ZrGeO4", "fit": 1}, "method": "One abrupt interface between two stoichiometric slabs in vacuum, at 0 K, with the film strained to the substrate. Indices are on the axes of each space group's standard setting. Each crystal was relaxed beforehand in r²SCAN+rVV10 in VASP. The learned potential PET-MAD ranked its faces and endings, and with D3 chose the arrangement, and but for magnetic metals and some other magnets set the film's thinning and inner displacements and each slab's far face, which DFT holds as they are. r²SCAN+rVV10 in our DFT code (PAW, 480 eV, dipole correction) relaxed up to 6 Å on each side of the interface, and the same atoms of each slab alone, for up to three pairs of endings. The values are those of the pair with the highest work of separation less the cost of its two cuts, which is the potential's less what the bare slabs gain in DFT. Band edges are those of the unstrained bulk crystals in HSE06, plus any spin–orbit shift from r²SCAN in VASP, lined up by the atoms' potentials in each slab's middle, and followed to the interface along any field there.", "check_against_measurements": {"summary": "The valence offsets were compared with published measurements on 103 pairs, whatever face was measured, and the conduction offsets on 40, many of them derived from measured gaps. They were 0.91 and 0.93 eV off (root mean square). Half of the valence offsets were within 0.38 eV, but 19 missed by over 1 eV, and the worst by 3.9 eV. Sorted afterwards, those with a face that is said to be made neutral by a partly filled plane, or with a warning of a field, did no better than predicting no change, and those with a gap of over 6 eV were about 1.2 eV off. The work and the dipole are unchecked. About a fifth of the library was added after this comparison: most of its magnets, ordered alloys and semimetals, every crystal of over 24 atoms, and those with Pr, Nd or a noble gas.", "properties": {"valence offset": {"bar": "missed, with a mean error in a change of 0.92 eV, against a bar of 0.35 and 1.76 for predicting no change", "least_change_taken_as_resolved": "0.95 eV"}, "conduction offset": {"bar": "missed, with a mean error in a change of 0.70 eV, against a bar of 0.35 and 1.42 for predicting no change", "least_change_taken_as_resolved": "0.95 eV"}}}, "known_limit": "Our DFT code often warns that a k-mesh, which is shifted off Γ, lacks the crystal's symmetry. For 107 bulk crystals with that warning, the HSE06 gaps were within 0.1 eV of VASP's. Its effect on the slabs is untested.", "warnings": ["Nothing tests how far the two crystals would react in time, or whether this interface could be grown. Other faces, endings or oxygen contents can give very different values."], "substrate": {"formula": "AgInO2", "space_group": "R-3m", "lattice_lengths_A": [3.275, 3.275, 18.912], "face": "(01-12)", "cells_in_the_ending": 1, "outer_planes_before_relaxing": "O, AgIn at 0.6 Å, O at 1.2 Å, O at 2.7 Å", "on_the_relaxed_bare_face": "each element's outermost atom lies at a depth of 0.0 Å for O, 0.6 Å for In and 0.7 Å for Ag", "hse06_gap_eV": 1.62, "r2scan_rvv10_gap_without_spin_orbit_coupling_eV": 0.7, "spin_orbit_coupling_included": true, "bare_ionisation_energy_eV": 6.28, "bare_electron_affinity_eV": 4.67}, "film": {"formula": "ZrGeO4", "space_group": "I4_1/a", "lattice_lengths_A": [4.869, 4.869, 10.553], "face": "(001)", "cells_in_the_ending": 1, "outer_planes_before_relaxing": "O₂, ZrGe at 0.9 Å, O₂ at 1.7 Å, O₂ at 2.6 Å", "on_the_relaxed_bare_face": "each element's outermost atom lies at a depth of 0.0 Å for O, 0.8 Å for Ge and 1.0 Å for Zr", "note": "The lattice lengths are the unstrained crystal's, and the bare levels the strained film's.", "hse06_gap_eV": 5.82, "r2scan_rvv10_gap_without_spin_orbit_coupling_eV": 4.63, "spin_orbit_coupling_included": true, "bare_ionisation_energy_eV": 8.91, "bare_electron_affinity_eV": 3.09}, "fit": "2 cells of ZrGeO₄(001) on 2 of AgInO₂(01-12), with [1-10] along [2-1-10], in 43.1 Å² and 156 atoms; the film is strained by −4.4% and −4.9% in the plane and +4.5% along its normal", "values": {"valence_offset_eV": -1.2, "conduction_offset_eV": 3.01, "work_of_separation_J_per_m2": 1.17, "shortest_distance_across_A": 2.05, "interface_dipole_eV": 1.44, "alignment": "straddling (type I), with the lower conduction edge in AgInO₂ and the higher valence edge in AgInO₂"}, "standard_errors": {}, "definitions": {"valence_offset_eV": "The film's valence edge less the substrate's.", "conduction_offset_eV": "The film's conduction edge less the substrate's.", "work_of_separation_J_per_m2": "The energy to part the interface into two relaxed slabs, with the film still strained.", "shortest_distance_across_A": "The shortest distance between an atom of the substrate and one of the film.", "interface_dipole_eV": "How far joining raises the film's levels against the substrate's, from where a common vacuum level puts them."}, "search": ["the learned potential PET-MAD, with D3's dispersion, relaxed 32 placings, and has a work of separation of 1.13 J/m² for this one", "AgInO₂ ends, before relaxing and in one cell of its face, in O, AgIn at 0.6 Å, O at 1.2 Å, O at 2.7 Å", "ZrGeO₄ ends, before relaxing and in one cell of its face, in O₂, ZrGe at 0.9 Å, O₂ at 1.7 Å, O₂ at 2.6 Å"], "other_endings": [], "bonding": "shortest distance across 2.05 Å (Ge–O, the film's atom first); contacts within 1.17 times their covalent radii and 0.7 Å of both atoms' shortest: Ge–O 2.3 per nm² at 2.05 Å, O–In 4.6 per nm² at 2.18–2.19 Å, Zr–O 2.3 per nm² at 2.33 Å", "structure": {"cell_A": [[6.551, 0.0, 0.0], [0.0, 6.582, 0.0], [0.0, 0.0, 56.0]], "symbols": "O Ag In O O Ag In O O Ag In O O Ag In O O Ag In O O Ag In O O Ag In O O Ag In O O Ag In O O Ag In O O Ag In O O Ag In O O Ag In O O Ag In O O Ag In O O Ag In O O Ag In O O Ag In O O O Zr Ge O O O O Zr Ge O O O O Zr Ge O O O O Zr Ge O O O O Zr Ge O O O O Zr Ge O O O O Zr Ge O O O O Zr Ge O O O O Zr Ge O O O O Zr Ge O O O O Zr Ge O O O O Zr Ge O O O O Zr Ge O O O O Zr Ge O O", "substrate_atoms": 72, "positions_from_the_learned_potential_A": [[6.55, 2.05, 6.68], [0.0, 0.08, 7.37], [1.64, 3.17, 7.31], [6.55, 4.59, 7.78], [1.64, 2.88, 9.45], [1.64, 0.89, 10.03], [0.0, 4.2, 9.95], [1.64, 5.47, 10.56], [0.0, 3.68, 12.08], [0.0, 1.69, 12.67], [1.64, 4.98, 12.67], [0.0, 6.29, 13.27], [1.64, 4.49, 14.79], [1.64, 2.51, 15.39], [0.0, 5.8, 15.39], [1.64, 0.52, 15.99], [0.0, 5.31, 17.51], [0.0, 3.32, 18.11], [1.64, 0.03, 18.11], [0.0, 1.33, 18.7], [1.64, 6.12, 20.23], [1.64, 4.14, 20.82], [0.0, 0.85, 20.82], [1.64, 2.15, 21.42], [0.0, 0.36, 22.95], [0.0, 4.95, 23.54], [1.64, 1.66, 23.54], [0.0, 2.96, 24.14], [1.64, 1.14, 25.63], [1.64, 5.73, 26.23], [6.55, 2.44, 26.27], [1.63, 3.74, 26.85], [6.53, 1.88, 28.34], [0.03, 6.31, 28.64], [1.65, 3.16, 28.96], [0.03, 4.3, 29.75], [3.27, 2.05, 6.68], [3.28, 0.08, 7.37], [4.91, 3.17, 7.31], [3.28, 4.59, 7.78], [4.91, 2.88, 9.45], [4.92, 0.89, 10.03], [3.28, 4.2, 9.95], [4.91, 5.47, 10.56], [3.28, 3.68, 12.08], [3.28, 1.69, 12.67], [4.91, 4.98, 12.67], [3.28, 6.29, 13.27], [4.91, 4.49, 14.79], [4.91, 2.51, 15.39], [3.28, 5.8, 15.39], [4.91, 0.52, 15.99], [3.28, 5.31, 17.51], [3.28, 3.32, 18.11], [4.91, 0.03, 18.11], [3.28, 1.33, 18.7], [4.91, 6.12, 20.23], [4.91, 4.14, 20.82], [3.28, 0.85, 20.82], [4.91, 2.15, 21.42], [3.28, 0.36, 22.95], [3.28, 4.95, 23.54], [4.91, 1.66, 23.54], [3.28, 2.96, 24.14], [4.91, 1.15, 25.63], [4.91, 5.74, 26.23], [3.28, 2.45, 26.25], [4.92, 3.76, 26.86], [3.29, 1.88, 28.3], [3.25, 6.35, 28.71], [4.89, 3.24, 28.98], [3.22, 4.39, 29.7], [6.44, 3.7, 49.32], [0.14, 0.59, 49.32], [0.01, 5.43, 48.29], [0.01, 2.14, 48.52], [4.71, 5.67, 47.51], [1.87, 5.2, 47.51], [0.19, 0.18, 46.48], [6.39, 4.1, 46.48], [1.65, 3.79, 45.6], [4.93, 3.79, 45.6], [1.95, 5.62, 44.7], [4.62, 5.24, 44.7], [6.26, 0.3, 43.75], [0.32, 3.98, 43.75], [0.02, 2.14, 42.84], [0.02, 5.43, 42.85], [1.46, 5.74, 41.93], [5.13, 5.13, 41.93], [0.21, 3.48, 40.99], [6.37, 0.81, 40.99], [1.65, 0.5, 40.08], [4.93, 0.5, 40.08], [5.23, 5.63, 39.17], [1.35, 5.24, 39.17], [6.26, 3.59, 38.23], [0.32, 0.69, 38.24], [0.02, 5.43, 37.32], [0.02, 2.14, 37.33], [4.73, 5.74, 36.42], [1.85, 5.13, 36.41], [0.22, 0.21, 35.49], [6.37, 4.1, 35.45], [1.66, 3.81, 34.59], [4.92, 3.8, 34.56], [1.96, 5.59, 33.69], [4.59, 5.25, 33.66], [6.34, 0.24, 32.78], [0.22, 4.01, 32.56], [0.02, 2.06, 31.99], [6.53, 5.41, 31.51], [1.52, 6.07, 30.97], [4.97, 5.88, 30.86], [3.17, 0.4, 49.32], [3.41, 3.88, 49.32], [3.29, 2.14, 48.29], [3.29, 5.43, 48.52], [1.43, 2.38, 47.51], [5.15, 1.91, 47.51], [3.46, 3.48, 46.48], [3.11, 0.81, 46.48], [4.93, 0.5, 45.6], [1.65, 0.5, 45.6], [5.22, 2.33, 44.7], [1.35, 1.95, 44.7], [2.98, 3.59, 43.75], [3.59, 0.69, 43.75], [3.29, 5.43, 42.84], [3.29, 2.14, 42.85], [4.73, 2.45, 41.93], [1.85, 1.84, 41.93], [3.49, 0.19, 40.99], [3.1, 4.1, 40.99], [4.93, 3.79, 40.08], [1.65, 3.79, 40.08], [1.95, 2.34, 39.17], [4.62, 1.95, 39.17], [2.98, 0.3, 38.23], [3.59, 3.98, 38.24], [3.29, 2.14, 37.32], [3.29, 5.43, 37.33], [1.46, 2.45, 36.42], [5.13, 1.84, 36.41], [3.49, 3.48, 35.48], [3.1, 0.8, 35.46], [4.94, 0.47, 34.57], [1.66, 0.48, 34.55], [5.22, 2.33, 33.68], [1.35, 1.98, 33.69], [3.04, 3.59, 32.69], [3.48, 0.71, 32.72], [3.24, 5.42, 31.8], [3.28, 2.13, 31.79], [4.8, 2.28, 30.91], [1.78, 2.1, 30.86]], "relaxed_positions_A": [[6.55, 2.05, 6.68], [0.0, 0.08, 7.37], [1.64, 3.17, 7.31], [6.55, 4.59, 7.78], [1.64, 2.88, 9.45], [1.64, 0.89, 10.03], [0.0, 4.2, 9.95], [1.64, 5.47, 10.56], [0.0, 3.68, 12.08], [0.0, 1.69, 12.67], [1.64, 4.98, 12.67], [0.0, 6.29, 13.27], [1.64, 4.49, 14.79], [1.64, 2.51, 15.39], [0.0, 5.8, 15.39], [1.64, 0.52, 15.99], [0.0, 5.31, 17.51], [0.0, 3.32, 18.11], [1.64, 0.03, 18.11], [0.0, 1.33, 18.7], [1.64, 6.12, 20.23], [1.64, 4.14, 20.82], [0.0, 0.85, 20.82], [1.64, 2.15, 21.42], [0.0, 0.36, 22.95], [0.0, 4.95, 23.54], [1.64, 1.66, 23.54], [0.0, 2.96, 24.14], [1.63, 1.15, 25.64], [1.64, 5.74, 26.22], [6.55, 2.45, 26.26], [1.63, 3.76, 26.86], [6.53, 1.9, 28.35], [0.02, 6.33, 28.65], [1.65, 3.17, 28.96], [0.03, 4.31, 29.77], [3.27, 2.05, 6.68], [3.28, 0.08, 7.37], [4.91, 3.17, 7.31], [3.28, 4.59, 7.78], [4.91, 2.88, 9.45], [4.92, 0.89, 10.03], [3.28, 4.2, 9.95], [4.91, 5.47, 10.56], [3.28, 3.68, 12.08], [3.28, 1.69, 12.67], [4.91, 4.98, 12.67], [3.28, 6.29, 13.27], [4.91, 4.49, 14.79], [4.91, 2.51, 15.39], [3.28, 5.8, 15.39], [4.91, 0.52, 15.99], [3.28, 5.31, 17.51], [3.28, 3.32, 18.11], [4.91, 0.03, 18.11], [3.28, 1.33, 18.7], [4.91, 6.12, 20.23], [4.91, 4.14, 20.82], [3.28, 0.85, 20.82], [4.91, 2.15, 21.42], [3.28, 0.36, 22.95], [3.28, 4.95, 23.54], [4.91, 1.66, 23.54], [3.28, 2.96, 24.14], [4.92, 1.16, 25.64], [4.91, 5.75, 26.23], [3.28, 2.45, 26.25], [4.91, 3.78, 26.86], [3.29, 1.89, 28.3], [3.25, 6.37, 28.73], [4.89, 3.26, 28.98], [3.22, 4.4, 29.71], [6.44, 3.69, 49.35], [0.14, 0.58, 49.35], [0.02, 5.43, 48.31], [0.02, 2.14, 48.55], [4.71, 5.66, 47.53], [1.87, 5.2, 47.53], [0.19, 0.18, 46.5], [6.39, 4.1, 46.5], [1.65, 3.78, 45.62], [4.93, 3.78, 45.62], [1.95, 5.62, 44.72], [4.63, 5.24, 44.72], [6.26, 0.3, 43.78], [0.32, 3.98, 43.78], [0.02, 2.14, 42.87], [0.02, 5.43, 42.87], [1.46, 5.74, 41.96], [5.13, 5.12, 41.95], [0.21, 3.47, 41.02], [6.37, 0.8, 41.02], [1.66, 0.49, 40.11], [4.93, 0.49, 40.1], [5.23, 5.62, 39.19], [1.35, 5.23, 39.2], [6.26, 3.59, 38.26], [0.32, 0.68, 38.26], [0.02, 5.43, 37.35], [0.02, 2.14, 37.36], [4.74, 5.74, 36.44], [1.85, 5.12, 36.44], [0.23, 0.21, 35.51], [6.37, 4.09, 35.48], [1.66, 3.8, 34.61], [4.92, 3.79, 34.57], [1.97, 5.58, 33.71], [4.6, 5.24, 33.68], [6.35, 0.23, 32.8], [0.23, 4.01, 32.58], [0.02, 2.05, 31.99], [6.53, 5.4, 31.51], [1.52, 6.07, 30.98], [4.97, 5.88, 30.89], [3.17, 0.4, 49.35], [3.41, 3.87, 49.35], [3.29, 2.13, 48.31], [3.29, 5.43, 48.55], [1.44, 2.37, 47.53], [5.15, 1.91, 47.53], [3.47, 3.47, 46.5], [3.12, 0.8, 46.5], [4.93, 0.49, 45.62], [1.65, 0.49, 45.62], [5.23, 2.33, 44.72], [1.35, 1.94, 44.72], [2.98, 3.59, 43.78], [3.59, 0.68, 43.78], [3.3, 5.43, 42.87], [3.29, 2.14, 42.87], [4.74, 2.45, 41.96], [1.85, 1.83, 41.95], [3.49, 0.18, 41.02], [3.1, 4.09, 41.02], [4.93, 3.78, 40.11], [1.66, 3.78, 40.1], [1.95, 2.33, 39.19], [4.62, 1.94, 39.2], [2.98, 0.3, 38.26], [3.59, 3.98, 38.26], [3.3, 2.14, 37.35], [3.29, 5.43, 37.36], [1.46, 2.45, 36.44], [5.13, 1.83, 36.44], [3.49, 3.48, 35.5], [3.1, 0.79, 35.48], [4.95, 0.46, 34.58], [1.66, 0.48, 34.56], [5.23, 2.32, 33.7], [1.36, 1.98, 33.7], [3.05, 3.58, 32.71], [3.48, 0.7, 32.74], [3.24, 5.42, 31.81], [3.28, 2.13, 31.8], [4.8, 2.28, 30.92], [1.78, 2.1, 30.87]], "largest_force_eV_per_A": 0.065}, "notes_on_the_results": {"warnings": ["In the slab of ZrGeO₄, the elements' potentials have shifted from the bulk's by amounts that differ by 0.46 eV, and their mean places its edges."]}, "run_times": ["structure search with the learned potential PET-MAD and D3 (156 atoms): 469 s on 16 vCPUs (AMD EPYC).", "r²SCAN+rVV10 potentials and edges of a bulk crystal in our DFT code, 2 runs (4 to 12 atoms): 6 to 7 s each on 16 vCPUs (AMD EPYC, Intel Xeon).", "HSE06 band edges of a bulk crystal in our DFT code, 2 runs (4 to 12 atoms): 6 to 14 s each on 16 vCPUs (AMD EPYC).", "r²SCAN+rVV10 relaxation of a slab in our DFT code, 3 runs (72 to 156 atoms): 78 to 907 s each on 16 vCPUs (AMD EPYC, Intel Xeon).", "r²SCAN+rVV10 single point of a slab in our DFT code, 3 runs (72 to 156 atoms): 38 to 258 s each on 16 vCPUs (AMD EPYC, Intel Xeon)."]}